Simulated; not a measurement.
{"formula": "Y6CrO12", "space_group": "R-3", "property": "orbital make-up of the electronic states", "method": {"name": "r²SCAN, with Löwdin's projections of the states", "program": "our DFT code", "known_error": "In our tests on 61 crystals, our DFT code and VASP agreed within 0.05 eV on a centre and 1 point on a share nine times in ten, but another choice of orbitals often changes a share by 10 to 60% of itself, and typically moves a centre by 0.1 eV, or by 0.3 for an early metal's d and 0.7 for a metal's p."}, "notes": ["Our DFT code projects the states on free atoms' orbitals, made orthogonal by Löwdin's method, and our own script averages over energy, so counts and shares are approximate.", "A shell's centre is the mean energy of the middle 80% of its filled states, over all its element's atoms, and its marks are the means around their 10% and 90% points. Its count includes its share of the bonds, so a formally empty shell has one too.", "What a shell has below the lowest energy that is counted, as in the 2s bands of N, O and F, is left out, so its count can be short.", "Energies are from the valence-band top, and states are counted down to −12 eV. A shell may have gaps between its marks, so its centre is a mean and needn't be a level. Weight in a distant band can pull a mark far out, and the centre too.", "The shares of the highest filled and the lowest empty state are means over any states that are degenerate with them. Those within 0.3 eV can differ, since a flatter band nearby can outweigh that state.", "The rest of the states lies in shells that aren't named, such as most elements' outer s, or in no orbital, as between the atoms. Most metals' empty p shells aren't projected on, so their neighbours' counts and shares take in part of that weight.", "The d shell of Y is wide enough to take in part of the neighbours' states, so its weight in the filled states can be too high."], "structure": {"cell": {"a": 9.651, "c": 9.282}, "sites": [["Y", "18f", 0.0459, 0.2577, 0.6455], ["Cr", "3a", 0, 0, 0], ["O", "18f", 0.0339, 0.2252, 0.4019], ["O", "18f", 0.041, 0.178, 0.8907]], "relaxed_in": "r²SCAN", "starting_structure": "a guess, made by putting other elements into another crystal's structure, and relaxing or resizing it with learned potentials"}, "values": {"filled_shells": {"Y 4d": {"electrons_per_atom": 1.2, "centre_eV": -2.24, "lower_mark_eV": -3.7, "upper_mark_eV": -0.8}, "Cr 3d": {"electrons_per_atom": 3.9, "centre_eV": -4.03, "lower_mark_eV": -4.5, "upper_mark_eV": -2.4}, "O 2p": {"electrons_per_atom": 4.9, "centre_eV": -1.77, "lower_mark_eV": -3.7, "upper_mark_eV": -0.4}}, "shares_within_0.3_eV_of_the_valence_band_top_percent": {"O 2p": 94, "Y 4d": 3, "Cr 3d": 1, "the rest": 3}, "shares_within_0.3_eV_of_the_conduction_band_bottom_percent": {"Cr 3d": 58, "O 2p": 34, "Y 4d": 3, "the rest": 5}, "shares_of_the_highest_filled_state_percent": {"O 2p": 95, "Y 4d": 2, "the rest": 3}, "shares_of_the_lowest_empty_state_percent": {"Cr 3d": 62, "O 2p": 28, "Y 4d": 4, "the rest": 6}}, "ground_state": {"method": "r²SCAN", "program": "our DFT code", "energy_above_hull_meV_per_atom": 88, "magnetic_order": "none"}, "notes_on_the_results": {"notes": ["The remaining notes are on the crystal's structure and ground state.", "At its size, the gap in r²SCAN is typically 20 to 40% too narrow, by our tests, and can be under half the real one."]}, "run_times": {"this_property": ["Our DFT code, r²SCAN single point with density of states (19 atoms, 5×5×5 k-mesh, 9×9×9 k-mesh for the density of states): 26 s on 16 vCPUs (AMD EPYC)."]}}